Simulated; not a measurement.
{"subject": "a clean grain boundary", "material": "NiSi (MnP type)", "boundary": "(103) twin boundary", "method": "Plane-wave PAW DFT in our DFT code, at 0 K, without vibrations or spin–orbit coupling. The cell is a periodic bicrystal of 128 atoms, with two equivalent boundaries about 14 Å apart. r²SCAN relaxed its atoms (to 0.01 eV/Å, from a shaken start in place of the program's test for saddles) and its third vector, with the other two held at r²SCAN's bulk lattice. The boundary's energy is the bicrystal's excess over the perfect crystal, on the same k-points in the plane. The work of separation is the energy to part one boundary into two faces in 2 times its repeat, so it has no plastic work and no larger reconstruction. The faces are as the cut leaves them, and may keep part of the boundary. They may also be rough, or rebuild within that repeat as they relax. r²SCAN relaxed the faces on a coarser mesh, and their energy is on one as fine as the bicrystal's. The values in PBEsol and RPBE are single points on r²SCAN's structures, scaled evenly to each method's own bulk volume. The bicrystal's mesh has 64 k-points, a Gaussian smearing of 0.15 eV is extrapolated to none, and the smooth cutoff's middle is 480 eV in r²SCAN, 450 eV in PBEsol and 450 eV in RPBE. The search for lower electronic states was on for these energies.", "search": "Potentials only proposed the structures. 4,246 trials, many with annealing, varied the grains' slide and the boundary's number of atoms, in one coincidence cell alone, at the crystal's own composition. Most ran on the learned potential NEP89, and the learned potential PET-MAD ranked the best. The first two searches, which were independent, ended on the same energy. r²SCAN relaxed 4 candidates, and this is the lowest that ended soundly, or the simplest within 0.003 J/m² plus 0.7% of it. The cut is the weaker in r²SCAN of the two weakest that the potential found in 860 trials, in the boundary's own repeat and a larger one. It tried flat and wavy cuts, and others from annealing which side each atom goes to, on a fitted count of broken bonds.", "lab_check": "Our energies of conducting compounds' boundaries have no lab check, as we found no usable measurement.", "our_tests": "These are of samples from all our crystals. Of 62 boundaries searched again, about three times as long and from other seeds, 4 fell by 3 to 5% in energy and no other by over 1%. In 30, grains 1.7 times as thick changed the energy by 1.3% on average (at most 6.5%), and the excess volume by 0.03 Å (10% of its mean). Relaxing 13 again, with no symmetry and the program's own tolerances and test for saddles, left 12 within 0.5%, while one grain of the other transformed. On six, VASP's r²SCAN was within 3% of our DFT code's in the work of separation, and in the energy within 4%, or 0.003 J/m² for a twin of 0.02.", "doubts": ["Its work of separation is an upper bound, as a larger repeat or a further search may find a weaker cut.", "Some of these results are doubtful; see the notes after them."], "geometry": {"relation": "The upper grain is the lower one turned by 180° about the boundary's normal.", "disorientation_deg": 40, "lower_grain's_directions": {"x": "[010]", "y": "[-301]"}, "r²SCAN_lattice_constants_A": [5.111, 3.345, 5.569], "space_group": "Pnma", "in_series": ["twins by 180° about the boundary's normal"]}, "boundary_energy_J_m2": {"r²SCAN": 0.733, "PBEsol": 0.765, "RPBE": 0.674}, "work_of_separation_J_m2": {"r²SCAN": 3.56, "PBEsol": 3.81, "RPBE": 2.85}, "agreement": "The methods agree on the sign of the boundary's energy, and span 12% of r²SCAN's value. The methods agree on the sign of the work of separation, and span 27% of r²SCAN's value.", "r²SCAN_plain_faces": {"about": "r²SCAN relaxed the perfect crystal's slab, 14 Å thick or more and in its smallest repeat, at the flat cut on this plane that the potential found weakest. Where the grains' planes differ, it's the mean of their two slabs. The work to those faces is the work of that cleaving less the boundary's energy.", "work_of_cleaving_the_perfect_crystal_J_m2": 4.3, "work_of_separation_to_those_faces_J_m2": 3.57}, "r²SCAN_form": {"about": "A bond joins unlike atoms within 2.94 Å, so any between like atoms go uncounted. An atom is disturbed if its nearest shells, of twelve or more atoms, lie, as a root mean square, over a tenth of the shortest bond from their places in either grain. A hole's radius is the distance from its middle to the nearest nucleus. Counts are for one boundary.", "excess_volume_A3_per_A2": 0.12, "repeat_in_coincidence_cells": 1, "repeat's_area_A2": 54.6, "the_boundary's_plane_is": "a glide plane", "disturbed_atoms_per_nm2": 40.3, "net_bonds_missing_per_nm2": -3.7, "bonds_cut_in_separation_per_nm2": 25.7, "shortest_distances_A": {"bicrystal": {"Ni–Ni": 2.53, "Ni–Si": 2.22, "Si–Si": 2.33}, "bulk": {"Ni–Ni": 2.64, "Ni–Si": 2.26, "Si–Si": 2.65}}, "roomiest_hole's_radius_A": {"bicrystal": 2.13, "bulk": 1.93}}, "r²SCAN_sites": {"about": "The 12 most disturbed of the boundary's unlike sites, and then the bulk's.", "columns": ["element", "height_over_the_boundary_A", "in_each_repeat", "bonds", "shortest_bond_A", "mean_bond_A", "voronoi_volume_A3", "bader_charge_e"], "rows": [["Ni", 1.58, 2, 7, 2.28, 2.49, 12.5, -0.28], ["Si", 1.68, 2, 5, 2.26, 2.4, 13.9, 0.3], ["Ni", 2.02, 2, 5, 2.22, 2.25, 10.5, -0.82], ["Si", 3.5, 2, 7, 2.3, 2.42, 12.6, 0.45], ["Si", 0.32, 2, 5, 2.26, 2.33, 12.2, 0.51], ["Ni", 0.05, 2, 8, 2.34, 2.42, 11.7, -0.54], ["Ni", 3.73, 2, 6, 2.26, 2.3, 11.2, -0.67], ["Si", 0.08, 2, 7, 2.25, 2.36, 11.6, 0.49], ["Si", 1.05, 2, 6, 2.23, 2.34, 12.3, 0.49], ["Si", 3.44, 2, 7, 2.22, 2.4, 12.1, 0.7], ["Ni", 0.08, 2, 5, 2.22, 2.37, 12.2, -0.27], ["Si", 1.8, 2, 6, 2.22, 2.36, 12.7, 0.51], ["Ni", "bulk", null, 6, 2.26, 2.34, 11.5, -0.53], ["Si", "bulk", null, 6, 2.26, 2.34, 12.3, 0.53]]}, "r²SCAN_other_forms": [{"repeat_in_coincidence_cells": 1, "boundary_energy_J_m2": 0.771, "excess_volume_A3_per_A2": 0.1}, {"repeat_in_coincidence_cells": 1, "boundary_energy_J_m2": 0.832, "excess_volume_A3_per_A2": 0.14}], "r²SCAN_structure": {"about": "The relaxed bicrystal, in Cartesian Å. One boundary lies at z = 14.08, and the other at about 0.", "cell": [[3.345, 0.0, 0.0], [0.0, 16.313, 0.0], [0.0, 0.0, 28.165]], "atoms": ["Ni 0.00 9.76 0.05", "Ni 0.00 12.44 0.08", "Si 1.67 14.20 0.08", "Si 1.67 8.01 0.32", "Si 1.67 11.05 1.05", "Ni 0.00 14.92 1.58", "Si 0.00 1.04 1.68", "Ni 0.00 7.54 1.77", "Si 1.67 3.10 1.80", "Ni 0.00 4.88 1.90", "Ni 1.67 13.06 2.02", "Si 0.00 9.64 2.54", "Si 1.67 6.18 2.81", "Ni 0.00 2.68 3.36", "Ni 1.67 10.94 3.41", "Si 0.00 12.72 3.44", "Si 1.67 14.81 3.50", "Ni 1.67 8.30 3.64", "Ni 0.00 0.08 3.73", "Si 0.00 4.78 4.26", "Si 1.67 1.40 4.56", "Ni 1.67 6.13 5.15", "Si 0.00 7.85 5.15", "Ni 0.00 14.25 5.21", "Ni 1.67 3.51 5.38", "Si 1.67 9.89 5.40", "Ni 0.00 11.62 5.42", "Si 0.00 0.03 6.07", "Si 1.67 12.96 6.28", "Ni 0.00 9.42 6.91", "Si 0.00 3.06 6.92", "Ni 1.67 1.37 6.93", "Ni 0.00 6.78 7.15", "Si 1.67 5.09 7.16", "Ni 1.67 15.05 7.17", "Si 0.00 11.51 7.80", "Si 1.67 8.12 8.01", "Ni 1.67 12.85 8.66", "Si 0.00 14.58 8.68", "Ni 0.00 4.65 8.70", "Ni 1.67 10.22 8.88", "Si 1.67 0.31 8.93", "Ni 0.00 2.03 8.93", "Si 0.00 6.75 9.52", "Si 1.67 3.38 9.82", "Ni 1.67 8.08 10.35", "Ni 0.00 16.17 10.44", "Si 0.00 9.66 10.58", "Si 1.67 11.75 10.64", "Ni 0.00 13.53 10.67", "Ni 1.67 5.47 10.73", "Si 0.00 1.97 11.28", "Si 1.67 14.83 11.55", "Ni 0.00 11.41 12.06", "Ni 1.67 3.28 12.18", "Si 0.00 5.06 12.28", "Ni 1.67 0.62 12.32", "Si 1.67 7.12 12.40", "Ni 1.67 9.55 12.50", "Si 0.00 13.42 13.03", "Si 0.00 0.14 13.76", "Si 0.00 10.27 14.01", "Ni 1.67 12.03 14.01", "Ni 1.67 14.71 14.03", "Ni 0.00 6.55 14.14", "Si 1.67 2.11 14.16", "Ni 0.00 3.87 14.16", "Si 1.67 8.30 14.41", "Si 1.67 5.26 15.13", "Ni 0.00 1.40 15.66", "Si 0.00 15.28 15.76", "Ni 0.00 8.77 15.85", "Si 1.67 13.21 15.89", "Ni 0.00 11.43 15.98", "Ni 1.67 3.26 16.10", "Si 0.00 6.67 16.62", "Si 1.67 10.13 16.89", "Ni 0.00 13.63 17.44", "Ni 1.67 5.37 17.49", "Si 0.00 3.60 17.53", "Si 1.67 1.50 17.59", "Ni 1.67 8.01 17.72", "Ni 0.00 16.23 17.82", "Si 0.00 11.53 18.34", "Si 1.67 14.91 18.65", "Ni 1.67 10.19 19.23", "Si 0.00 8.46 19.24", "Ni 0.00 2.06 19.29", "Ni 1.67 12.80 19.46", "Si 1.67 6.42 19.49", "Ni 0.00 4.70 19.51", "Si 0.00 16.28 20.15", "Si 1.67 3.35 20.37", "Ni 0.00 6.89 20.99", "Si 0.00 13.25 21.00", "Ni 1.67 14.94 21.01", "Ni 0.00 9.53 21.23", "Si 1.67 11.22 21.25", "Ni 1.67 1.27 21.26", "Si 0.00 4.81 21.88", "Si 1.67 8.19 22.09", "Ni 1.67 3.46 22.74", "Si 0.00 1.73 22.76", "Ni 0.00 11.67 22.78", "Ni 1.67 6.10 22.96", "Si 1.67 16.01 23.01", "Ni 0.00 14.28 23.01", "Si 0.00 9.56 23.60", "Si 1.67 12.94 23.90", "Ni 1.67 8.23 24.43", "Ni 0.00 0.15 24.52", "Si 0.00 6.66 24.66", "Si 1.67 4.56 24.72", "Ni 0.00 2.79 24.75", "Ni 1.67 10.84 24.81", "Si 0.00 14.34 25.36", "Si 1.67 1.49 25.63", "Ni 0.00 4.90 26.15", "Ni 1.67 13.04 26.26", "Si 0.00 11.25 26.36", "Ni 1.67 15.70 26.40", "Si 1.67 9.19 26.48", "Ni 1.67 6.76 26.58", "Si 0.00 2.89 27.12", "Si 0.00 16.17 27.84", "Si 0.00 6.05 28.09", "Ni 1.67 4.28 28.09", "Ni 1.67 1.60 28.11"]}, "notes_on_the_results": {"doubts": ["Few or none of the search's random starts led straight to this form, so a lower one may well exist."]}, "run_times": ["search for the boundary's low forms, on the learned potential NEP89 (in LAMMPS) and the learned potential PET-MAD, 4 runs: 1,340 to 1,815 s each on 16 vCPUs (AMD EPYC).", "r²SCAN relaxation of the bulk, in our DFT code (8 atoms): 140 s on 16 vCPUs (AMD EPYC).", "r²SCAN relaxation of one form of the boundary, with single points of it and of the perfect crystal, in our DFT code, 4 runs (128 atoms): 227 to 365 s each on 16 vCPUs (AMD EPYC).", "r²SCAN single points of the bicrystal and the perfect crystal, in our DFT code, 3 runs (128 atoms): 579 to 723 s each on 32 vCPUs (AMD EPYC).", "search for the weakest cut, on the learned potential PET-MAD, 2 runs (128 to 256 atoms): 101 to 478 s each on 16 vCPUs (AMD EPYC).", "r²SCAN relaxation and single point of the cleaved cell, in our DFT code, 2 runs (128 atoms): 785 to 982 s each on 32 vCPUs (AMD EPYC, Intel Xeon).", "search for the weakest cut, by annealing on broken bonds and then on the learned potential PET-MAD, 2 runs (128 to 256 atoms): 193 to 1,206 s each on 16 vCPUs (AMD EPYC, Intel Xeon).", "r²SCAN relaxation and single point of the cleaved cell, in our DFT code, 3 runs (72 to 256 atoms): 39 to 132 s each on one H100.", "PBEsol relaxation of the bulk, in our DFT code (8 atoms): 64 s on 16 vCPUs (AMD EPYC).", "PBEsol single points of the bicrystal and the perfect crystal, in our DFT code (64 atoms): 461 s on 16 vCPUs (AMD EPYC).", "PBEsol single point of the cleaved cell, in our DFT code (256 atoms): 51 s on one H100.", "RPBE relaxation of the bulk, in our DFT code (8 atoms): 64 s on 16 vCPUs (AMD EPYC).", "RPBE single points of the bicrystal and the perfect crystal, in our DFT code (128 atoms): 514 s on 16 vCPUs (AMD EPYC).", "RPBE single point of the cleaved cell, in our DFT code (256 atoms): 55 s on one H100.", "search for the perfect crystal's weakest flat cut, on the learned potential PET-MAD (72 atoms): 47 s on 8 vCPUs (AMD EPYC)."]}